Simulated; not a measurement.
{"material": "TaIr", "structure_type": "space group Pmma", "space_group": "Pmma (51)", "method": "Plane-wave PAW DFT, on a perfect, fully ordered crystal. r²SCAN, PBEsol and RPBE each relaxed it at 0 K within its space group, and searched its primitive cell for a lower electronic or magnetic state. Each keeps its own lattice. The main method is r²SCAN, whose lattice and moments any further method takes, with no such search. Spin–orbit coupling is left out unless it's named. The values are thermal means at 295 K over the interpolated bands' Fermi surface, of both spins. ρλ is the resistivity times the mean free path if every state has the same path, and at equal specularity and reflection a lower one usually means that walls and grain boundaries cost less. Its mean is that of the mean conductivity. The ballistic conductance is per area of the named plane. Sheets are counted in the double-zone scheme where the space group sticks bands together. A separate HSE06 run did search for a lower state, and the doubts give its result. These values have no lab check of their own.", "conventional_cell_by_method": {"r²SCAN": {"a_A": 13.781, "b_A": 2.8606, "c_A": 4.8286}, "PBEsol": {"a_A": 13.7048, "b_A": 2.8455, "c_A": 4.8109}, "RPBE": {"a_A": 13.9215, "b_A": 2.8911, "c_A": 4.8799}}, "primitive_cell_in_r²SCAN": {"vectors_A": [[13.781, 0.0, 0.0], [0.0, 2.8606, 0.0], [0.0, 0.0, 4.8286]], "fractional_sites": [["Ta", 0.25, 0.0, 0.0548], ["Ta", 0.75, 0.0, 0.9452], ["Ta", 0.0856, 0.0, 0.6755], ["Ta", 0.4144, 0.0, 0.6755], ["Ta", 0.9144, 0.0, 0.3245], ["Ta", 0.5856, 0.0, 0.3245], ["Ir", 0.25, 0.5, 0.5438], ["Ir", 0.75, 0.5, 0.4562], ["Ir", 0.082, 0.5, 0.177], ["Ir", 0.418, 0.5, 0.177], ["Ir", 0.918, 0.5, 0.823], ["Ir", 0.582, 0.5, 0.823]]}, "doubts": ["Some of these results are doubtful; see the notes after them."], "by_method": {"r²SCAN": {"rho_lambda_1e-16_ohm_m2": {"along a": 11.6, "along b": 6.58, "along c": 10.0, "mean": 8.89}, "ballistic_conductance_1e15_S_m2": {"(001)": 0.721, "(100)": 0.644, "(010)": 0.954, "(110)": 0.956, "(101)": 0.725, "(011)": 0.959, "(111)": 0.956, "mean over all planes": 0.844}, "area_of_both_spins_per_A2": 34.4, "mean_speed_1e5_m_s": 5.39, "states_per_eV_and_atom": 0.7}, "PBEsol": {"rho_lambda_1e-16_ohm_m2": {"along a": 11.1, "along b": 6.53, "along c": 9.54, "mean": 8.63}, "ballistic_conductance_1e15_S_m2": {"(001)": 0.751, "(100)": 0.671, "(010)": 0.962, "(110)": 0.967, "(101)": 0.756, "(011)": 0.978, "(111)": 0.977, "mean over all planes": 0.869}, "area_of_both_spins_per_A2": 35.4, "mean_speed_1e5_m_s": 5.33, "states_per_eV_and_atom": 0.717}, "RPBE": {"rho_lambda_1e-16_ohm_m2": {"along a": 11.8, "along b": 6.73, "along c": 10.2, "mean": 9.06}, "ballistic_conductance_1e15_S_m2": {"(001)": 0.708, "(100)": 0.635, "(010)": 0.932, "(110)": 0.935, "(101)": 0.711, "(011)": 0.939, "(111)": 0.937, "mean over all planes": 0.828}, "area_of_both_spins_per_A2": 33.7, "mean_speed_1e5_m_s": 5.01, "states_per_eV_and_atom": 0.762}, "r²SCAN with spin–orbit coupling": {"rho_lambda_1e-16_ohm_m2": {"along a": 14.6, "along b": 6.46, "along c": 10.6, "mean": 9.44}, "ballistic_conductance_1e15_S_m2": {"(001)": 0.687, "(100)": 0.537, "(010)": 0.953, "(110)": 0.95, "(101)": 0.679, "(011)": 0.944, "(111)": 0.938, "mean over all planes": 0.794}, "area_of_both_spins_per_A2": 32.4, "mean_speed_1e5_m_s": 4.94, "states_per_eV_and_atom": 0.737}, "LAK": {"rho_lambda_1e-16_ohm_m2": {"along a": 11.7, "along b": 6.44, "along c": 10.5, "mean": 8.94}, "ballistic_conductance_1e15_S_m2": {"(001)": 0.7, "(100)": 0.642, "(010)": 0.974, "(110)": 0.972, "(101)": 0.704, "(011)": 0.967, "(111)": 0.962, "mean over all planes": 0.838}, "area_of_both_spins_per_A2": 34.2, "mean_speed_1e5_m_s": 5.34, "states_per_eV_and_atom": 0.712}, "TASK": {"rho_lambda_1e-16_ohm_m2": {"along a": 12.2, "along b": 6.59, "along c": 9.99, "mean": 8.98}, "ballistic_conductance_1e15_S_m2": {"(001)": 0.722, "(100)": 0.623, "(010)": 0.953, "(110)": 0.952, "(101)": 0.722, "(011)": 0.958, "(111)": 0.954, "mean over all planes": 0.836}, "area_of_both_spins_per_A2": 34.1, "mean_speed_1e5_m_s": 5.64, "states_per_eV_and_atom": 0.665}, "HSE06": {"rho_lambda_1e-16_ohm_m2": {"along a": 12.6, "along b": 6.57, "along c": 10.2, "mean": 9.08}, "ballistic_conductance_1e15_S_m2": {"(001)": 0.709, "(100)": 0.611, "(010)": 0.955, "(110)": 0.953, "(101)": 0.709, "(011)": 0.957, "(111)": 0.952, "mean over all planes": 0.826}, "area_of_both_spins_per_A2": 33.7, "mean_speed_1e5_m_s": 6.09, "states_per_eV_and_atom": 0.606}}, "mean_rho_lambda": {"range_across_methods_as_percent_of_their_mean": 9.1, "over_copper's_in_the_same_functional": {"r²SCAN": 1.35, "PBEsol": 1.32, "RPBE": 1.31, "r²SCAN with spin–orbit coupling": 1.43, "LAK": 1.36, "TASK": 1.37, "HSE06": 1.38}}, "sheets_in_r²SCAN_at_0_K_with_at_least_1_percent_of_the_area": [{"copies": 1, "form": "open", "percent_of_the_area": 34.0, "mean_speed_1e5_m_s": 4.87}, {"copies": 1, "form": "open", "percent_of_the_area": 15.0, "mean_speed_1e5_m_s": 5.11}, {"copies": 1, "form": "open", "percent_of_the_area": 14.0, "mean_speed_1e5_m_s": 5.7}, {"copies": 1, "form": "open", "percent_of_the_area": 10.0, "mean_speed_1e5_m_s": 5.96}, {"copies": 2, "form": "open", "percent_of_the_area": 15.0, "mean_speed_1e5_m_s": 5.31}, {"copies": 1, "form": "closed, around holes", "percent_of_the_area": 4.9, "mean_speed_1e5_m_s": 6.07}, {"copies": 1, "form": "closed, around electrons", "percent_of_the_area": 4.3, "mean_speed_1e5_m_s": 5.71}, {"copies": 1, "form": "closed, around holes", "percent_of_the_area": 3.1, "mean_speed_1e5_m_s": 7.6}], "percent_of_the_projected_states_within_0.1_eV_of_the_Fermi_level_in_r²SCAN": {"Ta s": 3, "Ta p": 2, "Ta d": 63, "Ir s": 2, "Ir p": 3, "Ir d": 27}, "notes_on_the_results": {"doubts": ["In r²SCAN and r²SCAN with spin–orbit coupling the program warned that its phonons hadn't converged with their meshes.", "Its lattice has imaginary harmonic phonons at 295 K in r²SCAN, RPBE and r²SCAN with spin–orbit coupling, of up to 6i meV. Whether the real crystal keeps this structure wasn't calculated.", "In HSE06 the program warned of a possible lower state, with a gap or unpaired spins, though true metals can get that warning too. A search of the primitive cell found none."]}, "run_times": ["r²SCAN relaxation of the crystal, with a search for lower electronic states, in the DFT code (12 atoms): 477 s on 32 vCPUs (Intel Xeon).", "PBEsol relaxation of the crystal, with a search for lower electronic states, in the DFT code (12 atoms): 263 s on 32 vCPUs (Intel Xeon).", "RPBE relaxation of the crystal, with a search for lower electronic states, in the DFT code (12 atoms): 231 s on 32 vCPUs (AMD EPYC 9755).", "r²SCAN Fermi surface, in the DFT code (12 atoms): 83 s on 16 vCPUs (AMD EPYC).", "PBEsol Fermi surface, in the DFT code (12 atoms): 41 s on 16 vCPUs (Intel Xeon 6975P-C).", "RPBE Fermi surface, in the DFT code (12 atoms): 42 s on 16 vCPUs (Intel Xeon 6975P-C).", "r²SCAN with spin–orbit coupling Fermi surface, in the DFT code (12 atoms): 611 s on 16 vCPUs (Intel Xeon Platinum 8488C).", "LAK Fermi surface, in the DFT code (12 atoms): 72 s on 16 vCPUs (Intel Xeon).", "TASK Fermi surface, in the DFT code (12 atoms): 40 s on 16 vCPUs (AMD EPYC).", "HSE06 Fermi surface, in the DFT code (12 atoms): 121 s on 16 vCPUs (Intel Xeon).", "HSE06 Fermi surface after a search for lower electronic states, in the DFT code (12 atoms): 2,389 s on 16 vCPUs (AMD EPYC 9755)."]}